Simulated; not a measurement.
{"formula": "BaGdSi4N7", "space_group": "P6_3mc", "property": "refractive index and optical absorption", "method": {"name": "r²SCAN by independent particles, moved to HSE06's gap, without excitons, local fields, phonons or spin–orbit coupling", "program": "dft", "known_error": "We have no test on magnets, and in our tests on 54 other crystals with direct gaps over 1.2 eV, it missed the refractive index measured below the gap by 3% on average."}, "notes": ["In a magnet one shift for all transitions is crude, and those within an ion's own shell, which colour many such crystals, are missing. r²SCAN misplaces the f levels of Gd, so the transitions from or to them are unreliable.", "The remaining notes are on the crystal's structure and ground state.", "The gap in r²SCAN is typically 20 to 30% too narrow, by our tests.", "r²SCAN can choose the wrong magnetic order, or give one to a crystal that really has none."], "caution": "The crystal's structure or ground state is in some doubt; see the notes after the results.", "values": {"refractive_index_at_long_wavelengths": 2.17, "electronic_permittivity": 4.7, "refractive_index_at_589_nm": 2.22, "birefringence_at_long_wavelengths": 0.007, "birefringence_at_589_nm": 0.009, "abbe_number": 33, "onset_of_direct_absorption_at_1_per_μm_eV": 4.66, "onset_above_band_gap_eV": 0.62, "onset_of_direct_absorption_at_10_per_μm_eV": 5.1, "direct_absorption_at_589_nm_per_μm": 0, "efficiency_of_an_ideal_solar_cell_0.5_μm_thick_by_direct_absorption_percent": 0.0}, "structure": {"cell": {"a": 6.088, "c": 9.919}, "sites": [["Ba", "2b", "1/3", "2/3", 0], ["Gd", "2b", "1/3", "2/3", 0.373], ["Si", "2a", 0, 0, 0.452], ["Si", "6c", 0.1743, 0.8257, 0.6828], ["N", "2a", 0, 0, 0.2613], ["N", "6c", 0.1513, 0.8487, 0.5121], ["N", "6c", 0.4864, 0.5136, 0.7339]], "relaxed_in": "r²SCAN", "starting_structure": "a guess, made by putting other elements into another crystal's structure, and relaxing or resizing it with learned potentials"}, "ground_state": {"method": "r²SCAN", "program": "dft", "energy_above_hull_meV_per_atom": 10, "magnetic_order": "ferromagnetic", "kind_of_order_is_decided_in_this_method": false}, "notes_on_the_results": {"notes": ["Every transition is moved up by 0.78 eV, which makes the least direct gap 4.23 eV, as in HSE06. The band gap in HSE06 is 4.03 eV, and without phonons nothing is absorbed between the two.", "The transition across r²SCAN's least direct gap, at Γ, is forbidden or nearly so: its Kane energy 2|p|²/m is under 0.01 eV. The first transition at that point whose mean Kane energy is 1 eV or more lies 0.47 eV higher.", "Direct absorption that is under 1 per μm, but can still matter in a thick piece, begins at the least direct gap of 4.23 eV.", "Some polarisation reaches 1 per μm at 4.62 eV, and at 4.72 eV all of them do, a spread of 0.09 eV. By axis, it is first reached at 4.72 eV across c and 4.62 eV along c.", "The onsets share the error of HSE06's gap. In our tests on crystals other than halides to which it gave 4 to 6 eV, HSE06 missed 14 measured band gaps by 0.4 eV on average, nearly always too narrow, and 28 edges of absorption by as much, either way.", "The remaining notes are on the crystal's structure and ground state.", "The magnetic order is undecided, since the lowest states are too close to rank with confidence.", "The gap depends on the order: in r²SCAN and on the same k-points, another state, with opposed spins and no net moment, has a gap that is 0.07 eV wider."]}, "run_times": {"this_property": ["HSE06 single point with band energies (26 atoms, 18 k-points, bands at 2 k-points, spin-polarised): 47 s on 16 vCPUs (Intel Xeon).", "r²SCAN single point with independent-particle optics (26 atoms, 144 k-points, 192 bands, k·p interpolation between the k-points, spin-polarised): 39 s on 16 vCPUs (AMD EPYC).", "r²SCAN single point with independent-particle optics (26 atoms, 144 k-points, 1 k-point for the optics, 74 empty bands, spin-polarised): 30 s on 16 vCPUs (AMD EPYC).", "Together these used 31 vCPU-minutes."]}}